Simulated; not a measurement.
{"property": "segregation of a dopant, solute or vacancy to a planar fault", "host": "AlAs", "host_structure": "zinc-blende", "fault": "antiphase boundary on (1 1 0)", "guest": "Sb on a site of As, neutral", "series": ["Guests on sites of As at the antiphase boundary on (1 1 0) in zinc-blende AlAs"], "definition": "A segregation energy is that of the cell with the guest at a site, less that with it at the reference, 9.1 Å from the fault's middle. A negative one means that the fault binds the guest. The two elements change places across the boundary, so that as built like atoms bond, as many of each. As the clean fault relaxed, its two sides moved 0.4 Å sideways from the ideal structure's. The record is for this charge alone, which needn't be the stable one.", "method": "r²SCAN, with plane waves and PAW, in a fixed periodic cell of 216 sites, in which the faults lie 18 Å apart and the guest 11.4 Å from its images. The learned potential PET-MAD, which knows no charge, relaxed 20 starts, with the guest or its neighbours pushed off each site. r²SCAN relaxed every atom, from each ideal site, shaken and without symmetry. The plane waves faded out smoothly about a cutoff of 390 eV, with Gaussian smearing of 0.01 eV, and energies are taken to zero width. The k-mesh was 2×2×1, shifted off Γ. The DFT code's search for lower electronic states ran on each final structure, and included magnetic ones. HSE06 and PBEsol repeated the main sites as single points on r²SCAN's structures, at 300 and 300 eV. The structures were scaled by 0.999 for PBEsol, which brings the pure host to that functional's own volume. There is no spin–orbit coupling, and no vibration or temperature. Neighbours are listed out to 3.00 Å, or to 1.22 times the nearest one's distance if that is more.", "known_errors": "No segregation energy has been checked against a measurement. Wider or longer cells moved ten guests' energies by 0.003 eV (3%) on average, and at most by 0.019. A search with about three times the starts, and harder shakes, changed one of 32 cases drawn at random by over 0.01 eV: an interstitial H, by 0.08. None of those guests had a lone pair.", "doubts": ["Some of these results are doubtful; see the notes after them."], "segregation_energy_on_the_site_nearest_the_fault's_middle_eV": {"r2SCAN": -0.34, "HSE06": -0.315, "PBEsol": -0.291}, "agreement": "The methods agree on the sign. They span 0.049, or 16% of their mean size.", "sites": [{"height_ang": -1.08, "segregation_energy_eV": {"r2SCAN": -0.34, "HSE06": -0.315, "PBEsol": -0.291}, "r2SCAN": {"without_the_guest": {"neighbours_ang": "1 As at 2.462, 2 Al at 2.484, 1 Al at 2.492"}, "neighbours_ang": "1 As at 2.609, 2 Al at 2.634, 1 Al at 2.646", "move_off_the_site_ang": 0.02, "gap_on_a_mesh_that_misses_the_band_edges_eV": 1.56}}, {"height_ang": -3.09, "segregation_energy_eV": {"r2SCAN": 0.057, "HSE06": 0.059, "PBEsol": 0.056}, "r2SCAN": {"without_the_guest": {"neighbours_ang": "1 Al at 2.444, 2 Al at 2.451, 1 Al at 2.462"}, "neighbours_ang": "3 Al at 2.598, 1 Al at 2.611", "move_off_the_site_ang": 0.02, "gap_on_a_mesh_that_misses_the_band_edges_eV": 1.55}}, {"height_ang": -5.05, "segregation_energy_eV": {"r2SCAN": -0.013}, "r2SCAN": {"without_the_guest": {"neighbours_ang": "2 Al at 2.458, 2 Al at 2.470"}, "neighbours_ang": "2 Al at 2.602, 2 Al at 2.619", "move_off_the_site_ang": 0.01, "gap_on_a_mesh_that_misses_the_band_edges_eV": 1.56}}, {"height_ang": -7.09, "segregation_energy_eV": {"r2SCAN": 0.046}, "r2SCAN": {"without_the_guest": {"neighbours_ang": "2 Al at 2.454, 2 Al at 2.458"}, "neighbours_ang": "4 Al at 2.601", "move_off_the_site_ang": 0.0, "gap_on_a_mesh_that_misses_the_band_edges_eV": 1.56}}, {"height_ang": 9.09, "role": "the reference", "stands_at_eV": 0.0, "r2SCAN": {"without_the_guest": {"neighbours_ang": "2 Al at 2.460, 2 Al at 2.465"}, "neighbours_ang": "2 Al at 2.603, 2 Al at 2.613", "move_off_the_site_ang": 0.0, "gap_on_a_mesh_that_misses_the_band_edges_eV": 1.57}}], "relaxation_volume_at_the_reference_from_the_cell's_pressure_r2SCAN_ang3": 11.6, "clean_fault_r2SCAN": {"energy_mJ_per_m2": 978, "expansion_along_the_normal_ang": 0.1, "volume_for_each_site_ang3": 23.02}, "perfect_crystal_r2SCAN": {"space_group": "F-43m (216)", "unstrained_cell_to_which_the_indices_refer": {"a_ang": 5.679, "b_ang": 5.679, "c_ang": 5.679, "alpha": 90.0, "beta": 90.0, "gamma": 90.0}, "bulk_modulus_at_fixed_shape_and_sites_GPa": 76, "unstrained_gap_eV": 1.81}, "structures_r2SCAN": {"about": "The atoms are those nearest the guest, in Å from it, with z along the fault's normal.", "cell_ang": [[0.0, 11.358, 0.0], [-12.047, 0.0, 0.0], [0.0, 0.0, 36.341]], "at_a_height_of_-1.08_ang": ["Sb 0.000 0.000 0.000", "As 0.001 1.252 2.289", "Al -2.139 -1.535 0.076", "Al 2.139 -1.535 0.076", "Al 0.000 1.633 -2.082", "Al -2.012 2.663 2.088", "Al 2.014 2.664 2.089", "As -2.021 -2.750 -2.053", "As 2.023 -2.750 -2.053", "As 0.001 0.114 -4.020", "As 4.046 0.028 -0.018", "As -4.046 0.028 -0.018", "As -2.028 2.992 -2.049", "As 2.029 2.992 -2.049", "Al 0.001 -0.343 4.169", "Al -2.040 -3.068 2.080", "Al 2.041 -3.068 2.080"], "at_the_reference": ["Sb 0.000 0.000 0.000", "Al -2.118 1.513 0.000", "Al 2.118 1.513 0.000", "Al 0.000 -1.500 -2.140", "Al 0.000 -1.500 2.140", "As 4.039 -0.001 0.000", "As -4.039 -0.001 0.000", "As -2.029 -2.868 -2.025", "As -2.029 -2.868 2.025", "As 2.029 -2.868 -2.025", "As 2.029 -2.868 2.025", "As -2.027 2.877 -2.027", "As 2.027 2.877 -2.027", "As 2.027 2.877 2.027", "As -2.027 2.877 2.027", "As 0.000 0.005 4.085", "As 0.000 0.005 -4.086"]}, "notes_on_the_results": {"doubts": ["The two farthest sites differ by 0.046 eV, or 14% of the largest energy near the fault, so the reference is that uncertain."]}, "run_times": ["r²SCAN relaxation of the perfect crystal, in the DFT code (2 atoms): 7 s on 8 vCPUs (AMD EPYC).", "a search of a boundary's structures on the learned potential PET-MAD (36 atoms): 32 s on 16 vCPUs (AMD EPYC).", "r²SCAN relaxation of a fault, with single points of it and of the perfect crystal, in the DFT code (36 atoms): 266 s on 16 vCPUs (AMD EPYC).", "a search of a guest's sites and forms on the learned potential PET-MAD (216 atoms): 126 s on 16 vCPUs (AMD EPYC).", "r²SCAN runs of the wide cell without a guest, in the DFT code, 2 runs (216 atoms): 44 to 139 s each on 16 vCPUs (AMD EPYC, AMD EPYC 9755).", "r²SCAN relaxation and single point of a guest at one site, in the DFT code, 5 runs (216 atoms): 382 to 950 s each on 16 vCPUs (AMD EPYC, AMD EPYC 9755, Intel Xeon).", "HSE06 single points on r²SCAN's structures, in the DFT code (216 atoms): 58 s on one H100.", "PBEsol search for the perfect crystal's volume, in the DFT code (2 atoms): 4 s on 8 vCPUs (AMD EPYC).", "PBEsol single points on r²SCAN's structures, in the DFT code, 3 runs (216 atoms): 215 to 263 s each on 16 vCPUs (AMD EPYC 9755, Intel Xeon 6975P-C)."]}